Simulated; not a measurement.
{"material": "amorphous Si₇₆Al₁₇Mg₇ oxide", "family": "silicate, aluminate and oxynitride glasses", "design": {"Al": 17, "Mg": 7, "Sr": 0, "La": 0, "Y": 0, "Sc": 0, "Ta": 0, "Ti": 0, "nitrogen": 0}, "nominal_atomic_percent": {"Si": 26.71, "Al": 5.97, "Mg": 2.46, "O": 64.85}, "method": "One small cell of this glass, which a learned potential quenched from the melt. r²SCAN in the DFT code relaxed the atoms without spin, in a cell whose volume the potential had set, and HSE06 was run on the result. A gap lies between a cell's highest filled and lowest empty levels at Γ, so tail and defect states count. The formation energy is from the elements' crystals and O₂ and N₂ molecules, with no correction. The quench is many orders of magnitude faster than any real melt's, and the glass has no hydrogen or pores, so a deposited film may be denser or lighter. This composition may crystallise or unmix when it is really melted.", "check_against_measurements": "None of these values has been checked against measurements.", "atoms_in_the_cell": {"Al": 4, "Mg": 2, "O": 52, "Si": 22}, "shows_crystalline_order": false, "formation_energy_ev_per_atom": -2.909, "r2scan_gap_ev": 4.177, "hse06_gap_ev": 5.266, "relaxation": {"converged": true, "steps": 7, "energy_change_ev": -0.107, "largest_force_left_ev_per_angstrom": 0.032}, "structure_from_the_learned_potential": {"cubic_cell_side_angstrom": 10.552, "positions_angstrom": {"Al": [[1.747, 9.9, 4.712], [7.156, 1.515, 6.515], [3.129, 7.349, 5.63], [9.296, 6.252, 7.854]], "Mg": [[7.677, 10.476, 3.621], [0.072, 8.87, 6.811]], "O": [[2.67, 4.438, 8.676], [9.969, 4.697, 7.766], [8.347, 0.956, 5.135], [1.857, 7.113, 9.998], [10.106, 9.979, 8.286], [5.278, 2.244, 0.858], [9.42, 7.991, 3.136], [8.72, 0.668, 10.339], [7.592, 6.263, 7.408], [6.76, 6.656, 9.906], [8.359, 7.845, 0.891], [0.728, 2.708, 8.838], [7.484, 5.639, 4.806], [3.297, 0.124, 4.707], [1.874, 8.484, 5.783], [7.362, 1.335, 2.131], [8.846, 3.625, 3.825], [6.442, 3.771, 2.877], [7.851, 9.017, 9.103], [1.596, 4.007, 0.48], [6.724, 7.728, 2.949], [5.645, 0.904, 5.884], [6.11, 8.996, 0.448], [8.178, 5.659, 2.335], [4.164, 3.591, 6.69], [9.968, 7.202, 9.118], [9.47, 7.229, 6.233], [0.235, 8.65, 0.819], [0.139, 1.942, 4.082], [9.911, 2.29, 6.614], [9.275, 10.354, 2.27], [5.37, 5.14, 8.331], [5.777, 9.835, 3.938], [3.605, 8.469, 0.752], [1.509, 3.68, 6.477], [2.398, 6.154, 1.836], [9.743, 2.362, 1.648], [4.499, 7.596, 4.633], [2.938, 5.914, 6.453], [7.015, 8.115, 5.455], [1.109, 9.487, 3.16], [2.998, 2.128, 10.042], [4.5, 0.088, 9.856], [10.515, 6.048, 0.914], [0.286, 10.488, 5.588], [4.259, 5.999, 0.012], [5.284, 2.505, 8.85], [5.036, 1.64, 3.384], [0.648, 4.292, 2.827], [4.741, 7.956, 8.97], [7.784, 0.733, 7.885], [6.789, 3.201, 6.855]], "Si": [[10.163, 3.082, 3.072], [0.209, 3.373, 7.432], [5.993, 2.31, 2.294], [2.831, 4.436, 7.037], [1.994, 3.315, 9.65], [8.816, 1.084, 1.312], [4.687, 9.077, 10.229], [5.273, 6.386, 9.34], [3.047, 6.944, 0.548], [7.87, 6.797, 5.927], [7.671, 4.664, 3.511], [0.293, 7.297, 10.443], [8.172, 7.255, 2.364], [10.385, 9.079, 2.322], [1.146, 5.123, 1.53], [4.824, 0.542, 4.577], [5.914, 8.223, 4.263], [7.295, 8.133, 10.291], [8.691, 10.411, 8.847], [9.951, 1.273, 5.38], [5.484, 3.63, 7.669], [4.553, 1.719, 10.035]]}}, "structure_relaxed_by_dft": {"cubic_cell_side_angstrom": 10.552, "positions_angstrom": {"Al": [[1.762, 9.898, 4.684], [7.146, 1.541, 6.556], [3.117, 7.331, 5.636], [9.288, 6.207, 7.863]], "Mg": [[7.688, 10.541, 3.622], [0.044, 8.85, 6.769]], "O": [[2.684, 4.401, 8.656], [10.026, 4.689, 7.748], [8.352, 0.968, 5.171], [1.822, 7.076, 9.992], [10.072, 9.998, 8.197], [5.298, 2.213, 0.849], [9.438, 7.967, 3.123], [8.795, 0.627, 10.343], [7.596, 6.15, 7.407], [6.743, 6.674, 9.923], [8.319, 7.898, 0.912], [0.746, 2.691, 8.854], [7.479, 5.624, 4.794], [3.32, 0.116, 4.681], [1.876, 8.482, 5.761], [7.402, 1.351, 2.108], [8.841, 3.629, 3.8], [6.443, 3.774, 2.849], [7.844, 9.018, 9.098], [1.596, 4.058, 0.461], [6.737, 7.725, 3.003], [5.626, 0.938, 5.918], [6.073, 9.019, 0.439], [8.151, 5.663, 2.315], [4.193, 3.605, 6.655], [9.936, 7.193, 9.117], [9.448, 7.21, 6.259], [0.221, 8.649, 0.799], [0.141, 1.962, 4.088], [9.914, 2.259, 6.651], [9.295, 10.359, 2.297], [5.333, 5.167, 8.317], [5.831, 9.83, 4.001], [3.558, 8.493, 0.717], [1.538, 3.628, 6.471], [2.374, 6.198, 1.839], [9.783, 2.359, 1.641], [4.496, 7.611, 4.664], [2.909, 5.909, 6.471], [6.991, 8.061, 5.541], [1.138, 9.446, 3.131], [2.999, 2.142, 10.098], [4.488, 0.103, 9.817], [10.492, 6.051, 0.92], [0.291, 10.479, 5.537], [4.236, 6.018, 0.005], [5.272, 2.531, 8.841], [5.114, 1.617, 3.397], [0.646, 4.31, 2.826], [4.736, 7.97, 8.966], [7.727, 0.771, 7.955], [6.805, 3.237, 6.868]], "Si": [[10.169, 3.088, 3.063], [0.246, 3.349, 7.443], [6.022, 2.306, 2.273], [2.843, 4.41, 7.027], [2.001, 3.32, 9.656], [8.86, 1.073, 1.297], [4.656, 9.099, 10.214], [5.26, 6.398, 9.341], [3.023, 6.959, 0.529], [7.87, 6.744, 5.956], [7.659, 4.67, 3.492], [0.263, 7.286, 10.433], [8.164, 7.262, 2.367], [10.395, 9.065, 2.315], [1.139, 5.149, 1.53], [4.846, 0.546, 4.6], [5.93, 8.218, 4.323], [7.262, 8.161, 10.29], [8.689, 10.408, 8.829], [9.965, 1.277, 5.39], [5.484, 3.654, 7.661], [4.547, 1.728, 10.022]]}}, "run_times": ["a learned potential's quench at 7 K/ps in LAMMPS, 4 melts to a run, 4 runs (401 atoms): 4,045 to 4,812 s each on 4 vCPUs (AMD EPYC).", "a learned potential's quench of 6 small cells in LAMMPS (77 atoms): 207 s on 4 vCPUs (AMD EPYC).", "r²SCAN relaxation, 6 runs (77 to 82 atoms): 17 to 160 s each on 16 vCPUs (AMD EPYC, Intel Xeon).", "r²SCAN single point, 6 runs (77 to 82 atoms): 8 to 16 s each on 16 vCPUs (Intel Xeon).", "HSE06 single point, 6 runs (77 to 82 atoms): 17 to 57 s each on 16 vCPUs (AMD EPYC, Intel Xeon)."]}